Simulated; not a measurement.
{"formula": "SrCaZnAs2", "space_group": "Cmc2_1", "property": "lattice thermal conductivity", "of": {"temperature_K": 600}, "method": {"name": "the phonons' Boltzmann equation with three-phonon, four-phonon and isotope scattering, and wave-like tunnelling between branches, on forces from r²SCAN+rVV10", "program": "The DFT code, phono3py 4.13 and FourPhonon 1.3, with our own scripts for the force constants", "known_error": "In our test of r²SCAN near 300 K on 44 crystals that are bonded in three dimensions, it lay typically 13% above single crystals' measured values and 50% above polycrystals', and one in ten was off by a factor of 2."}, "notes": ["The crystal is taken as perfectly ordered, and any mixing of its elements on one kind of site, as in a solid solution, would usually lower the conductivity, and greatly if their masses differ widely.", "The conductivity is a mean over directions, for the perfect lattice as it is at 0 K, whether or not that survives to this temperature.", "The force constants were fitted to the forces in 142 randomly displaced supercells, with Born charges found by perturbation theory with r²SCAN.", "The strongest bonds set the cubic forces' share, which says little of a loosely held atom.", "The carriers' medians are weighted by the heat that each mode carries, and that of the free path needn't be the product of the other two. These medians follow whichever modes still carry the heat, so more scattering can raise them.", "Branches are counted from the lowest at each wavevector.", "The phonons' mesh has 810 wavevectors, and a listed mode's share of the heat is that of all its equivalent wavevectors together. The modes nearest Γ also stand for the longer waves that the mesh misses, so their shares, and those of the lowest frequencies, depend on the mesh.", "Tunnelling between branches is in the conductivity, and is left out of the shares of the heat and of the medians.", "An element's sites are numbered in the order in which the structure lists them.", "Wavevectors q are in the reciprocal axes of the conventional cell. After ≡ comes the shortest equivalent one."], "caution": "The crystal's structure or ground state is in some doubt; see the notes after the results.", "values": {"conductivity_W_per_m_K": 1.4, "conductivity_by_axis_W_per_m_K": {"a": 1.8, "b": 1.1, "c": 1.2}, "isotopically_pure_conductivity_W_per_m_K": 1.4, "conductivity_in_100_nm_grains_W_per_m_K": 1.2, "conductivity_by_axis_within_one_100_nm_grain_W_per_m_K": {"a": 1.5, "b": 0.92, "c": 1.1}, "frequency_below_which_heat_is_carried_in_100_nm_grains_cm-1": {"50%": 56, "90%": 145}, "percent_of_heat_by_the_lowest_three_branches_in_100_nm_grains": 66, "lattice_thermal_diffusivity_mm2_per_s": 0.82, "isochoric_heat_capacity_MJ_per_m3_K": 1.66, "heat_carriers": {"median_free_path_nm": 9.8, "median_speed_km_per_s": 2.2, "median_lifetime_ps": 4.0, "percent_of_heat_capacity_that_carries_half_the_heat": 1.1}, "frequency_below_which_heat_is_carried_cm-1": {"50%": 49, "90%": 136}, "percent_of_heat_by_frequency_cm-1": {"0 to 20": 12, "20 to 40": 27, "40 to 60": 22, "60 to 80": 15, "80 to 100": 7, "100 to 120": 4, "120 to 140": 4, "140 to 160": 3, "160 to 180": 2, "over 180": 4}, "percent_of_heat_by_branch": {"1": 21, "2": 23, "3": 27, "4": 4, "5": 3, "6": 3, "7 to 30": 19}, "modes_that_carry_the_most_heat": [{"branch": 3, "at": "q = (1/15, 0, 0)", "equivalent_wavevectors": 2, "frequency_cm-1": 27, "speed_km_per_s": 5.0, "lifetime_ps": 25, "percent_of_heat": 3.7}, {"branch": 3, "at": "q = (0, 0, 1/9)", "equivalent_wavevectors": 2, "frequency_cm-1": 20, "speed_km_per_s": 3.5, "lifetime_ps": 39, "percent_of_heat": 2.9}, {"branch": 3, "at": "q = (1/15, 0, 1/9)", "equivalent_wavevectors": 4, "frequency_cm-1": 35, "speed_km_per_s": 4.6, "lifetime_ps": 11, "percent_of_heat": 2.5}, {"branch": 3, "at": "q = (1/15, 1/3, 1/9)", "equivalent_wavevectors": 8, "frequency_cm-1": 47, "speed_km_per_s": 4.6, "lifetime_ps": 4.5, "percent_of_heat": 2.0}, {"branch": 2, "at": "q = (1/15, 1/3, 1/9)", "equivalent_wavevectors": 8, "frequency_cm-1": 27, "speed_km_per_s": 2.6, "lifetime_ps": 13, "percent_of_heat": 1.9}, {"branch": 3, "at": "q = (0, 1/3, 1/9)", "equivalent_wavevectors": 4, "frequency_cm-1": 37, "speed_km_per_s": 4.1, "lifetime_ps": 8.8, "percent_of_heat": 1.9}, {"branch": 1, "at": "q = (1/15, 0, 0)", "equivalent_wavevectors": 2, "frequency_cm-1": 15, "speed_km_per_s": 2.9, "lifetime_ps": 34, "percent_of_heat": 1.7}, {"branch": 1, "at": "q = (1/15, 0, 1/9)", "equivalent_wavevectors": 4, "frequency_cm-1": 18, "speed_km_per_s": 2.2, "lifetime_ps": 31, "percent_of_heat": 1.6}], "heat_capacity_weighted_anharmonic_linewidth_percent_of_frequency": 3.7, "cubic_forces_at_classical_thermal_displacements_percent_of_harmonic": 26, "four_phonon_percent_of_heat_carrying_phonons_scattering": 13, "tunnelling_percent_of_conductivity": 17}, "structure": {"cell": {"a": 4.261, "b": 16.57, "c": 6.993}, "sites": [["Sr", "4a", 0, 0.2024, 0], ["Ca", "4a", 0, 0.025, 0.3083], ["Zn", "4a", 0, 0.408, 0.1511], ["As", "4a", 0, 0.1641, 0.5573], ["As", "4a", 0, 0.44, 0.5195]], "relaxed_in": "r²SCAN+rVV10", "starting_structure": "a guess, made by putting other elements into another crystal's structure, and relaxing or resizing it with learned potentials"}, "ground_state": {"method": "r²SCAN+rVV10", "program": "dft", "energy_above_hull_meV_per_atom": 0, "magnetic_order": "none"}, "notes_on_the_results": {"notes": ["The conductivity would be 14% higher without four-phonon scattering, and 1% lower in the relaxation-time approximation.", "Our own correction for the longest sound waves, which phono3py's mesh samples poorly, gives 10% of the conductivity.", "The grains' walls are taken to scatter every phonon. The conductivity in grains includes 0.23 W/(m K) of tunnelling, which was calculated again with the walls' scattering added to the modes' widths. The values by axis within one grain include tunnelling.", "Tunnelling isn't calculated again for the mean values without four-phonon scattering and with one isotope of each element, but is held at 0.23 W/(m K).", "By the fitted force constants, the lowest optical mode at Γ is 79 cm⁻¹, moving the atoms mostly along c, with 67% of its kinetic energy on Sr, 17% on Zn and 13% on As; and the lowest mode of the waves that double the cell, at the zone-boundary point q = (1, 0, 0) ≡ (0, 1, 0), is 39 cm⁻¹, moving the atoms mostly along c, with 49% of its kinetic energy on As (30% on As2 and 19% on As1), 31% on Zn and 15% on Ca. Under 40 cm⁻¹ the fit can be off by tens of cm⁻¹, and can hide a weak instability. A mode can be low because its atoms are heavy, so these shares needn't show which atom is held most loosely.", "A separate calculation of its harmonic spectrum, by frozen waves, found no imaginary mode at its own wavevectors.", "The remaining notes are on the crystal's structure and ground state.", "At its size, the gap in r²SCAN+rVV10 is typically 20 to 40% too narrow, by our tests, and can be under half the real one."]}, "run_times": {"this_property": ["Drawing of randomly displaced supercells: 2 s on 4 vCPUs (AMD EPYC).", "r²SCAN+rVV10 single point, 116 runs: from 8 s (40 atoms, 6 k-points) to 39 s (50 atoms, 24 k-points) on 16 vCPUs, summing to 26 min.", "r²SCAN+rVV10 single point, 30 runs (30 atoms): from 15 s to 31 s (both of those: 2×2×2 k-mesh) on 4 vCPUs (AMD EPYC), summing to 12 min.", "r²SCAN DFPT permittivity and Born charges with their ground state (10 atoms, 135 k-points, 288-point k-mesh for the density and further k-points of its own for the field's response): 99 s on 16 vCPUs (AMD EPYC).", "phono3py and FourPhonon, phonon Boltzmann transport with three-phonon scattering and randomly sampled four-phonon processes, after a fit of force constants to given forces (10 atoms, 810 three-phonon q-points): 3.3 min on 16 vCPUs (Intel Xeon).", "Together these used 9.1 vCPU-hours."]}}